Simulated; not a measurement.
{"property": "how strain changes a point defect's energies", "host": "diamond", "formula": "C", "defect": "Tc on a site of C", "symbol": "Tc_C", "method": "Plane-wave PAW DFT, in a supercell of 256 sites with one k-point away from Γ, Gaussian smearing of 0.01 eV and no symmetry, at 0 K and without vibrations, dispersion or spin–orbit coupling. Each charge starts from its own lowest site, structure and spin, which a search of many sites, rebonded shapes and random moves had found in r²SCAN and HSE06, without strain. HSE06 relaxed the atoms to 0.005 eV/Å without strain, and to 0.01 at each strain of the series. DD-r²SCAN and r²SCAN each moved the atoms again, without strain. Each method has its own lattice and elastic constants, and its cutoff's middle is 390 eV in HSE06, 570 eV in DD-r²SCAN and 570 eV in r²SCAN. DD-r²SCAN is a dielectric-dependent global hybrid on r²SCAN, whose 17.3% of exact exchange is the inverse of r²SCAN's optical permittivity. G₀W₀ gives only the slope of the host's gap, on r²SCAN's orbitals and lattice and among 6×6×6 k-points. Each relaxed cell was searched for lower electronic states, with an open shell's net spin held. A strained one starts from the unstrained structure and magnetic order, so another form may come lower under strain. Dipoles come from the stress less the perfect supercell's, averaged over the defect's own symmetry. Charged formation energies have Kumagai and Oba's correction, with r²SCAN's static permittivity and its slope in the strain. Their dipoles take the band edge's own slope, in place of the program's estimated offset.", "known_error": "Against measurements, and as a share of their mean size, HSE06 missed the volumes of 12 dopants in Si, Ge, GaAs and diamond by 20% on average, the pressure shifts of 16 levels in Si, Ge, GaAs and InP by 19%, and the traceless dipoles of 6 defects in Si and diamond by 26%, with every clear sign right. Most of those levels' shifts are largely the band's own. No other host was checked, and so no oxide or nitride.", "definitions": "Strain and stress are positive in tension. The conventional cell's a lies along x and its b in the plane of x and y, and tensors are listed as xx, yy, zz, yz, xz and xy. The elastic dipole is minus the formation energy's slope in the strain, with the atoms' chemical potentials fixed. The relaxation volume is that energy's slope in the pressure, where 1 Å³ is 6.24 meV/GPa. It's the crystal's change of volume at a fixed number of sites. An atom's listed neighbours are only its nearest, and may leave out bonds that are over about a tenth longer. A charged defect's values depend on where its electrons go, and have the Fermi level tied to the valence band's top unless they name the conduction band. Where a strain splits either edge, dipoles and slopes take its mean, while the series takes the highest valence state and the lowest conduction one. Under biaxial strain the crystal is a film on the named plane with a free face, and under uniaxial stress a bar along the named direction with free sides, both by linear elasticity. Slopes are for the printed orientation under each equivalent plane or direction. The series takes at each sign the one that lowers the energy most, as if the defect could turn. Each charge is oriented and turned by itself, so the difference of two charges' printed slopes needn't be a level's.", "notes": [], "host_crystal": {"space_group": "Fd-3m", "a_b_c_Å": {"HSE06": [3.545, 3.545, 3.545], "DD-r²SCAN": [3.546, 3.546, 3.546], "r²SCAN": [3.56, 3.56, 3.56]}, "volume_per_atom_Å3": {"HSE06": 5.57, "DD-r²SCAN": 5.57, "r²SCAN": 5.64}, "bulk_modulus_GPa": {"HSE06": 471, "DD-r²SCAN": 471, "r²SCAN": 451}, "elastic_constants_in_HSE06_GPa": {"C11": 1138, "C12": 137, "C44": 609}, "band_gap_eV": {"HSE06": 5.33, "DD-r²SCAN": 5.62, "r²SCAN": 4.36}, "gap_under_pressure_meV_per_GPa": {"HSE06": 5.3, "DD-r²SCAN": 5.5, "r²SCAN": 5.2, "G₀W₀": 6.2}, "dipole_to_add_per_unit_charge_for_the_conduction_band_in_HSE06_eV": [2.5, 2.5, 2.5, 0.0, 0.0, 0.0]}, "states": [{"charge": 1, "net_spin_μB": 2, "structure_in_HSE06": {"point_group_within_0.04_Å": "-43m", "in_words": "One Tc has 4 C at 1.83 Å, and lies on a site of C, which in the perfect crystal has 4 neighbours at a mean 1.53 Å. The largest moments, in μB, are 1.49 on Tc.", "nearest_atoms_Å": ["Tc 0.00 0.00 0.00", "C 1.06 -1.06 -1.06", "C -1.06 1.06 -1.06", "C -1.06 -1.06 1.06", "C 1.06 1.06 1.06"]}, "Bader_charges_and_volumes_in_HSE06": "Tc +1.20 e and 10.1 Å³", "elastic_dipole_eV": {"HSE06": [38.4, 38.4, 38.4, 0.0, 0.0, 0.0], "DD-r²SCAN": [39.0, 39.0, 39.0, 0.0, 0.0, 0.0], "r²SCAN": [38.2, 38.2, 38.2, 0.0, 0.0, 0.0]}, "relaxation_volume_Å3": {"HSE06": 13.1, "DD-r²SCAN": 13.3, "r²SCAN": 13.5}, "relaxation_volume_with_the_Fermi_level_at_the_conduction_band_Å3": {"HSE06": 13.9, "DD-r²SCAN": 14.1, "r²SCAN": 14.4}, "slopes_of_the_formation_energy": {"meV_per_%_of_biaxial_strain": {"(0 0 1), (0 1 0), (1 0 0)": {"HSE06": -676, "DD-r²SCAN": -693, "r²SCAN": -681}}, "meV_per_%_of_strain_under_uniaxial_stress": {"[1 1 0], [1 -1 0], [1 0 -1], [0 1 1], [1 0 1], [0 1 -1]": {"HSE06": -334, "DD-r²SCAN": -343, "r²SCAN": -336}}}}, {"charge": 0, "net_spin_μB": 1, "structure_in_HSE06": {"point_group_within_0.04_Å": "-42m", "in_words": "One Tc has 4 C at 1.83 Å, and lies on a site of C, which in the perfect crystal has 4 neighbours at a mean 1.53 Å. The largest moments, in μB, are 0.74 on Tc.", "nearest_atoms_Å": ["Tc 0.00 0.00 0.00", "C 1.05 -1.06 -1.05", "C -1.05 1.06 -1.05", "C -1.05 -1.06 1.05", "C 1.05 1.06 1.05"]}, "Bader_charges_and_volumes_in_HSE06": "Tc +0.97 e and 10.3 Å³", "elastic_dipole_eV": {"HSE06": [36.1, 42.2, 36.1, 0.0, 0.0, 0.0], "DD-r²SCAN": [36.7, 42.8, 36.7, 0.0, 0.0, 0.0], "r²SCAN": [35.8, 41.9, 35.8, 0.0, 0.0, 0.0]}, "relaxation_volume_Å3": {"HSE06": 13.0, "DD-r²SCAN": 13.2, "r²SCAN": 13.4}, "slopes_of_the_formation_energy": {"meV_per_%_of_biaxial_strain": {"(0 0 1), (1 0 0)": {"HSE06": -696, "DD-r²SCAN": -714, "r²SCAN": -700}, "(0 1 0)": {"HSE06": -621, "DD-r²SCAN": -639, "r²SCAN": -625}}, "meV_per_%_of_strain_under_uniaxial_stress": {"[1 1 0], [1 -1 0], [0 1 1], [0 1 -1]": {"HSE06": -345, "DD-r²SCAN": -353, "r²SCAN": -345}, "[1 0 -1], [1 0 1]": {"HSE06": -308, "DD-r²SCAN": -316, "r²SCAN": -309}}}}, {"charge": -1, "net_spin_μB": 0, "structure_in_HSE06": {"point_group_within_0.04_Å": "-43m", "in_words": "One Tc has 4 C at 1.82 Å, and lies on a site of C, which in the perfect crystal has 4 neighbours at a mean 1.53 Å.", "nearest_atoms_Å": ["Tc 0.00 0.00 0.00", "C 1.05 -1.05 -1.05", "C -1.05 1.05 -1.05", "C -1.05 -1.05 1.05", "C 1.05 1.05 1.05"]}, "Bader_charges_and_volumes_in_HSE06": "Tc +0.72 e and 10.6 Å³", "elastic_dipole_eV": {"HSE06": [38.5, 38.5, 38.5, 0.0, 0.0, 0.0], "DD-r²SCAN": [39.2, 39.2, 39.2, 0.0, 0.0, 0.0], "r²SCAN": [38.2, 38.2, 38.2, 0.0, 0.0, 0.0]}, "relaxation_volume_Å3": {"HSE06": 13.1, "DD-r²SCAN": 13.3, "r²SCAN": 13.6}, "relaxation_volume_with_the_Fermi_level_at_the_conduction_band_Å3": {"HSE06": 12.3, "DD-r²SCAN": 12.4, "r²SCAN": 12.7}, "slopes_of_the_formation_energy": {"meV_per_%_of_biaxial_strain": {"(0 0 1), (0 1 0), (1 0 0)": {"HSE06": -678, "DD-r²SCAN": -696, "r²SCAN": -682}}, "meV_per_%_of_strain_under_uniaxial_stress": {"[1 1 0], [1 -1 0], [1 0 -1], [0 1 1], [1 0 1], [0 1 -1]": {"HSE06": -336, "DD-r²SCAN": -345, "r²SCAN": -336}}}}], "levels": [{"transition": "(+1/0)", "above_the_valence_band_eV": {"HSE06": 1.19, "DD-r²SCAN": 1.41, "r²SCAN": 0.82}, "growth_of_its_distance_from_the_valence_band_meV_per_GPa": {"HSE06": -1, "DD-r²SCAN": -1, "r²SCAN": -1}, "growth_of_its_distance_from_the_conduction_band_meV_per_GPa": {"HSE06": 6, "DD-r²SCAN": 6, "r²SCAN": 6}}, {"transition": "(0/-1)", "above_the_valence_band_eV": {"HSE06": 2.98, "DD-r²SCAN": 3.13, "r²SCAN": 2.43}, "growth_of_its_distance_from_the_valence_band_meV_per_GPa": {"HSE06": 1, "DD-r²SCAN": 1, "r²SCAN": 1}, "growth_of_its_distance_from_the_conduction_band_meV_per_GPa": {"HSE06": 5, "DD-r²SCAN": 5, "r²SCAN": 4}}], "agreement_of_the_methods": "Each of the defect's volumes and slopes has 3 methods. Of the 15 that aren't close to zero, they agree on every sign, and their range is a median 3% of the largest size.", "series_in_HSE06": {"hydrostatic_pressure": {"volume_change_%": [-1.5, 0.0, 1.5], "pressure_GPa": [7.27, 0.0, -6.85], "band_gap_eV": [5.365, 5.327, 5.29], "charge_+1": {"change_in_formation_energy_meV": [583, 0, -568], "the_same_at_the_conduction_band_meV": [621, 0, -605], "mean_distance_from_Tc_to_its_4_nearest_C_Å": [1.826, 1.833, 1.84]}, "charge_0": {"change_in_formation_energy_meV": [580, 0, -565], "mean_distance_from_Tc_to_its_4_nearest_C_Å": [1.82, 1.827, 1.833]}, "charge_-1": {"change_in_formation_energy_meV": [586, 0, -572], "mean_distance_from_Tc_to_its_4_nearest_C_Å": [1.815, 1.821, 1.827]}, "(+1/0)_above_the_valence_band_eV": [1.187, 1.19, 1.193], "(0/-1)_above_the_valence_band_eV": [2.983, 2.977, 2.97]}, "biaxial_strain_on_(0 0 1)_unless_another_is_named": {"strain_%": [-2.0, -1.0, 0.0, 1.0, 2.0], "stress_GPa": [-26.75, -12.89, 0.0, 11.97, 23.08], "volume_change_per_unit_strain": 1.76, "band_gap_eV": [5.068, 5.2, 5.327, 4.951, 4.59], "rise_of_the_valence_top_beyond_its_mean_slope_meV": [146, 69, 0, 130, 254], "what_spin–orbit_coupling_would_add_to_that_rise_meV": [0, 0, 0, -5, -5], "charge_+1": {"change_in_formation_energy_meV": [1492, 744, 0, -545, -1092], "the_same_at_the_conduction_band_meV": [1233, 617, 0, -921, -1829], "mean_distance_from_Tc_to_its_4_nearest_C_Å": [1.817, 1.825, 1.833, 1.841, 1.849]}, "charge_0": {"plane": ["(0 1 0)", "(0 1 0)", null, "(0 0 1)", "(0 0 1)"], "change_in_formation_energy_meV": [1244, 622, 0, -697, -1385], "mean_distance_from_Tc_to_its_4_nearest_C_Å": [1.811, 1.819, 1.827, 1.834, 1.842]}, "charge_-1": {"change_in_formation_energy_meV": [1244, 617, 0, -800, -1579], "mean_distance_from_Tc_to_its_4_nearest_C_Å": [1.807, 1.814, 1.821, 1.829, 1.836]}, "(+1/0)_above_the_valence_band_eV": [0.942, 1.068, 1.19, 1.038, 0.897], "(0/-1)_above_the_valence_band_eV": [2.977, 2.972, 2.977, 2.874, 2.783]}, "uniaxial_stress_along_[1 1 0]_unless_another_is_named": {"strain_%": [-1.0, 0.0, 1.0], "stress_GPa": [-12.67, 0.0, 11.93], "volume_change_per_unit_strain": 0.87, "band_gap_eV": [5.246, 5.327, 5.129], "rise_of_the_valence_top_beyond_its_mean_slope_meV": [52, 0, 63], "what_spin–orbit_coupling_would_add_to_that_rise_meV": [-4, 0, -4], "charge_+1": {"change_in_formation_energy_meV": [380, 0, -275], "the_same_at_the_conduction_band_meV": [299, 0, -473], "mean_distance_from_Tc_to_its_4_nearest_C_Å": [1.829, 1.833, 1.837]}, "charge_0": {"direction": ["[1 0 -1]", null, "[1 1 0]"], "change_in_formation_energy_meV": [302, 0, -345], "mean_distance_from_Tc_to_its_4_nearest_C_Å": [1.823, 1.827, 1.83]}, "charge_-1": {"change_in_formation_energy_meV": [286, 0, -396], "mean_distance_from_Tc_to_its_4_nearest_C_Å": [1.818, 1.821, 1.825]}, "(+1/0)_above_the_valence_band_eV": [1.112, 1.19, 1.12], "(0/-1)_above_the_valence_band_eV": [2.961, 2.977, 2.925]}}, "run_times": ["HSE06 relaxation and search for lower states of the perfect supercell, in the DFT code (256 atoms): 571 s on 8 vCPUs (AMD EPYC).", "HSE06 relaxation and search for lower states, in the DFT code, 3 runs (256 atoms): 23 to 45 s each on one H100.", "HSE06 relaxations and searches for lower states under strain of the perfect supercell, in the DFT code, 2 runs (256 atoms): 40 to 52 s each on one H200.", "HSE06 relaxations and searches for lower states under strain of the perfect supercell, in the DFT code, 3 runs (256 atoms): 32 to 60 s each on one H100.", "HSE06 relaxations and searches for lower states under strain, in the DFT code, 3 runs (256 atoms): 131 to 259 s each on one H100.", "DD-r²SCAN relaxation and search for lower states of the perfect supercell, in the DFT code (256 atoms): 31 s on one H200.", "DD-r²SCAN relaxation and search for lower states, in the DFT code, 3 runs (256 atoms): 35 to 81 s each on one H100.", "r²SCAN relaxation and search for lower states of the perfect supercell, in the DFT code (256 atoms): 198 s on 8 vCPUs (AMD EPYC).", "r²SCAN relaxation and search for lower states, in the DFT code, 3 runs (256 atoms): 405 to 540 s each on 8 vCPUs (AMD EPYC, Intel Xeon)."]}